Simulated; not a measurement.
{"series": "Ordered monolayers: R = octadecyl; bare ZrN(100); 3.82 molecules per nm²", "what_changes": "the head", "about": "These values are gathered from the members' own records, and the series may have further members that aren't given here. A pair of members is compared in the methods that have both. The methods disagree on it if two put it in opposite orders, each by more than any stated margin, and it's otherwise too close to tell if one is within that margin. Signs are counted likewise. A percentage is null where the mean size is within the margin. Agreement between methods doesn't show that they're right.", "quantities": [{"quantity": "the energy of the equation, per molecule, in eV", "methods_and_checks": ["Plane-wave PAW DFT in VASP 6.6.1, at 0 K with no vibrations. rev-vdW-DF2 relaxed the structures, and r²SCAN+rVV10, optB88-vdW and BEEF-vdW are single points on those. This slab is thin: with four more planes, one layer's change of work function went from 0.13 to 0.28 eV, and the energy moved by at most 0.05 eV (4%). These calculations missed our marks against measured monolayers, as their changes of work function are off by 69 to 87%, mostly too negative, and their energies are unchecked. A second, harder search of 55 random layers found a packing over 0.1 eV lower for 3 of them, by up to 0.3 eV (16%). It moved their changes of work function, which depend strongly on the packing, by about 0.14 eV (12%) on average, and by up to 1.6 eV."], "members": [{"member": "R–COOH → RCOO* + ½ H₂", "rev-vdW-DF2": -4.39, "r²SCAN+rVV10": -4.64, "optB88-vdW": -5.19, "BEEF-vdW": -4.08}, {"member": "R–NH₂ → RNH₂*", "rev-vdW-DF2": -2.44, "r²SCAN+rVV10": -2.58, "optB88-vdW": -3.12, "BEEF-vdW": -1.8}, {"member": "R–PO(OH)₂ → RPO₃H* + ½ H₂", "rev-vdW-DF2": -5.32, "r²SCAN+rVV10": -5.69, "optB88-vdW": -6.19, "BEEF-vdW": -4.7}, {"member": "R–SH → RS* + ½ H₂", "rev-vdW-DF2": -3.41, "r²SCAN+rVV10": -3.66, "optB88-vdW": -4.14, "BEEF-vdW": -2.78}], "agreement": {"margin": 0.1, "all methods": {"on_each_member's_sign": {"agree": 4, "disagree": 0}, "on_each_pair's_order": {"agree": 6, "disagree": 0}}, "r²SCAN+rVV10 against rev-vdW-DF2": {"on_each_member's_sign": {"agree": 4, "disagree": 0}, "on_each_pair's_order": {"agree": 6, "disagree": 0}, "mean_difference": -0.253, "mean_absolute_difference_as_percent_of_the_mean_size": 6.5, "mean_absolute_difference_in_changes_between_members_as_percent_of_their_mean_size": 7.2}, "optB88-vdW against rev-vdW-DF2": {"on_each_member's_sign": {"agree": 4, "disagree": 0}, "on_each_pair's_order": {"agree": 6, "disagree": 0}, "mean_difference": -0.77, "mean_absolute_difference_as_percent_of_the_mean_size": 19.8, "mean_absolute_difference_in_changes_between_members_as_percent_of_their_mean_size": 6.7}, "BEEF-vdW against rev-vdW-DF2": {"on_each_member's_sign": {"agree": 4, "disagree": 0}, "on_each_pair's_order": {"agree": 6, "disagree": 0}, "mean_difference": 0.55, "mean_absolute_difference_as_percent_of_the_mean_size": 14.1, "mean_absolute_difference_in_changes_between_members_as_percent_of_their_mean_size": 10.4}}}, {"quantity": "the change of work function, in eV"}]}